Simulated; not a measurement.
{"title": "A molecule breaks one of a surface atom's bonds (the etchant: I₂; the proton's relay: none; the surface: Ge(110), with one H on each top Ge atom; the site: 1; the bond: to *Ge (a back bond); the atom's end groups: I; the atom's bonds to the solid: 3)", "sort": "a molecule breaks one of a surface atom's bonds", "series": [{"series": "A molecule breaks one of a surface atom's bonds (the proton's relay: none; the surface: Ge(110), with one H on each top Ge atom; the site: 1; the bond: to *Ge (a back bond); the atom's end groups: I; the atom's bonds to the solid: 3)", "what_changes": "the etchant", "here": "I₂"}, {"series": "A molecule breaks one of a surface atom's bonds (the etchant: I₂; the proton's relay: none; the surface: Ge(110), with one H on each top Ge atom; the site: 1; the atom's end groups: I; the atom's bonds to the solid: 3; the kind of bond: one to the solid)", "what_changes": "the bond", "here": "to *Ge (a back bond)"}, {"series": "A molecule breaks one of a surface atom's bonds (the etchant: I₂; the proton's relay: none; the atom's end groups: I; the atom's bonds to the solid: 3; the kind of bond: one to the solid)", "what_changes": "the surface and its site, and where an atom has unlike bonds the one that breaks", "here": "Ge(110), with one H on each top Ge atom; site 1; (*Ge)(*GeH)₂GeI; bond to *Ge (a back bond)"}, {"series": "A molecule breaks one of a surface atom's bonds (the etchant: I₂; the proton's relay: none; the surface: Ge(110), with one H on each top Ge atom; the site: 1; the atom's end groups at first: I; the kind of bond: one to the solid; the earlier steps' gas: HI)", "what_changes": "the number of earlier steps on that atom, and where an atom has unlike bonds the one that breaks", "here": "0, (*Ge)(*GeH)₂GeI, bond to *Ge (a back bond)"}, {"series": "A molecule breaks one of a surface atom's bonds (the etchant: X₂; the proton's relay: none; the surface: Ge(110), with one H on each top Ge atom; the site: 1; the bond: to *Ge (a back bond); the atom's end groups: X; the atom's bonds to the solid: 3)", "what_changes": "the halogen X", "here": "I"}], "method": "The structures were to be converged with r²SCAN+rVV10 on a slab, in the DFT code, after any search for them with a learned potential.", "no_result": "The search with the potential found no path. Nor did the potential find a product that holds together.", "run_times": ["r²SCAN+rVV10 relaxation, with the learned potential PET-MAD choosing the steps, 8 runs (84 to 86 atoms): 85 to 993 s each on 16 vCPUs (AMD EPYC, Intel Xeon).", "r²SCAN+rVV10 single point, with a search for lower electronic states, 8 runs (84 to 86 atoms): 145 to 411 s each on 16 vCPUs (AMD EPYC, AMD EPYC 9755, Intel Xeon, Intel Xeon Platinum 8259CL, Intel Xeon Platinum 8488C).", "search for the step's paths with the learned potential PET-MAD and D3(BJ), 2 runs (86 atoms): 2,887 to 3,098 s each on 16 vCPUs (AMD EPYC).", "starts for a second search with the learned potential PET-MAD and D3(BJ), 2 runs (86 atoms): 242 to 328 s each on 8 vCPUs (AMD EPYC).", "searches for saddles and their ends with a learned potential, and not DFT, 2 runs (86 atoms): 59 to 219 s each on one shared H100.", "search for the lowest product with the learned potential PET-MAD and D3(BJ), 2 runs (86 atoms): 157 to 307 s each on 16 vCPUs (AMD EPYC, Intel Xeon).", "r²SCAN+rVV10 relaxation of a molecule in the DFT code, with the learned potential PET-MAD choosing the steps (2 atoms): 13 s on 8 vCPUs (AMD EPYC).", "r²SCAN+rVV10 single point of a molecule in the DFT code, with a search for lower electronic states (2 atoms): 11 s on 8 vCPUs (AMD EPYC).", "r²SCAN+rVV10 search for saddles and their ends in the DFT code, with the learned potential PET-MAD choosing the steps (86 atoms): 11,542 s on 16 vCPUs (AMD EPYC).", "rev-vdW-DF2 single point of a molecule in the DFT code, with a search for lower electronic states (2 atoms): 9 s on 8 vCPUs (AMD EPYC).", "RPBE single point of a molecule in the DFT code, with a search for lower electronic states (2 atoms): 6 s on 8 vCPUs (AMD EPYC).", "HSE06-D3(BJ) single point of a molecule in the DFT code, with a search for lower electronic states (2 atoms): 19 s on 8 vCPUs (AMD EPYC 9755).", "ωB97M-V single point of a molecule in the DFT code, with a search for lower electronic states (2 atoms): 84 s on 8 vCPUs (AMD EPYC 9755).", "rev-vdW-DF2 single point, with a search for lower electronic states, 3 runs (84 to 86 atoms): 129 to 170 s each on 16 vCPUs (Intel Xeon, Intel Xeon 6975P-C).", "RPBE single point, with a search for lower electronic states, 3 runs (84 to 86 atoms): 163 to 250 s each on 16 vCPUs (Intel Xeon, Intel Xeon Platinum 8259CL).", "HSE06-D3(BJ) single point, with a search for lower electronic states, 3 runs (84 to 86 atoms): 25 to 37 s each on one H100.", "ωB97M-V single point, with a search for lower electronic states, 3 runs (84 to 86 atoms): 70 to 71 s each on one H100.", "r²SCAN+rVV10 force constants by finite differences in the DFT code, 3 runs (84 to 86 atoms): 736 to 1,258 s each on 16 vCPUs (AMD EPYC, Intel Xeon).", "r²SCAN+rVV10 force constants by finite differences in the DFT code (2 atoms): 20 s on 8 vCPUs (AMD EPYC).", "search for open lines to the bond with the learned potential PET-MAD and D3(BJ) (86 atoms): 338 s on 16 vCPUs (AMD EPYC)."]}